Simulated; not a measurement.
{"property": "energy of a planar fault", "host": "InN", "host_structure": "wurtzite", "fault": "inversion domain boundary of the type IDB* on (1 0 -1 0)", "condition": "10×10²⁰ free electrons per cm³", "series": ["The inversion domain boundary of the type IDB* on (1 0 -1 0) in wurtzite InN, by free carriers"], "definition": "The energy is the excess over the perfect crystal, for each unit of the fault's area. The two elements change places across the boundary, and one side is shifted by c/2, so that as built no like atoms bond. The carriers have a uniform background of opposite charge in place of dopants, in the neutral crystal's lattice. The smearing weakens their binding, and a deep level can draw only on the carriers of this short cell.", "method": "r²SCAN, with plane waves and PAW, in a periodic cell of 80 atoms with no vacuum, and two boundaries in its 62 Å. Its structure was searched for in the unstrained neutral crystal. The learned potential PET-MAD relaxed 4 shaken starts, and 4 in cells doubled in the plane. r²SCAN relaxed the ideal structure, the potential's lowest and a shake of the best, with the atoms and the cell's third vector free. No atom was added or removed. The best was then shaken and relaxed again with the free carriers, so a quite different form that this favours would be missed. The plane waves faded out smoothly about a cutoff of 510 eV, with Gaussian smearing of 0.1 eV, and energies are taken to zero width. It was relaxed on 14×9×1 k-points, and its energy is on 29×18×2. The DFT code's search for lower electronic states ran on each final structure, on the coarser mesh, and included magnetic ones. HSE06 repeated it as single points on r²SCAN's structures, at 480 eV. HSE06 took the coarser mesh, and its energies add r²SCAN's change from that to the finer one. There is no spin–orbit coupling, and no vibration or temperature. Neighbours are listed out to 2.64 Å, or to 1.22 times the nearest one's distance if that is more.", "known_errors": "Boundaries of this sort haven't been checked against measurements. Cells half as long again moved 14 faults' energies by 1.2 mJ/m² (0.5%) on average, and at most by 9 (2.5%). A search with about three times the starts changed none of 19 boundaries drawn at random. The effect of strain or of carriers hasn't been checked against measurements.", "doubts": ["Some of these results are doubtful; see the notes after them."], "fault_energy_mJ_per_m2": {"r2SCAN": 213, "HSE06": 199, "PBEsol": null, "LDA": null}, "agreement": "The methods agree on the sign. They span 14, or 7% of their mean size.", "at_the_fault_r2SCAN": {"energy_for_each_cell_of_the_plane_meV": 269.5, "area_of_that_cell_ang2": 20.3, "on_the_coarser_mesh_mJ_per_m2": 213, "expansion_along_the_normal_ang": 0.06, "nearest_inequivalent_atoms": [{"element": "In", "height_ang": -5.15, "neighbours_ang": "3 N at 2.161, 1 N at 2.171", "bader_charge_e": 1.53}, {"element": "N", "height_ang": -5.15, "neighbours_ang": "3 In at 2.160, 1 In at 2.171", "bader_charge_e": -1.56}, {"element": "In", "height_ang": -4.13, "neighbours_ang": "2 N at 2.159, 2 N at 2.167", "bader_charge_e": 1.54}, {"element": "N", "height_ang": -4.13, "neighbours_ang": "2 In at 2.160, 2 In at 2.167", "bader_charge_e": -1.57}, {"element": "N", "height_ang": -2.08, "neighbours_ang": "2 In at 2.146, 2 In at 2.167", "bader_charge_e": -1.56}, {"element": "In", "height_ang": -2.07, "neighbours_ang": "2 N at 2.142, 2 N at 2.167", "bader_charge_e": 1.55}, {"element": "In", "height_ang": -1.08, "neighbours_ang": "2 N at 2.146, 1 N at 2.162, 1 N at 2.207", "bader_charge_e": 1.53}, {"element": "N", "height_ang": -1.08, "neighbours_ang": "2 In at 2.142, 1 In at 2.162, 1 In at 2.207", "bader_charge_e": -1.58}]}, "perfect_crystal_r2SCAN": {"space_group": "P6_3mc (186)", "unstrained_cell_to_which_the_indices_refer": {"a_ang": 3.548, "b_ang": 3.548, "c_ang": 5.722, "alpha": 90.0, "beta": 90.0, "gamma": 120.0}, "bulk_modulus_at_fixed_shape_and_sites_GPa": 140, "unstrained_gap_eV": 0.08, "atoms": [{"element": "In", "neighbours_ang": "3 N at 2.162, 1 N at 2.170", "bader_charge_e": 1.53}, {"element": "N", "neighbours_ang": "3 In at 2.162, 1 In at 2.170", "bader_charge_e": -1.56}]}, "structure_r2SCAN": {"space_group": "Pbam (55)", "cell_ang": [[3.548, 0.0, 0.0], [0.0, 5.722, 0.0], [0.0, 0.0, 61.566]], "atoms_ang": ["In 0.001 0.011 0.967", "N 0.001 3.563 0.967", "In 1.774 2.872 1.991", "N 1.774 0.702 1.991", "In 1.774 0.011 4.039", "N 1.774 3.563 4.039", "In 0.001 2.871 5.063", "N 0.001 0.701 5.063", "In 0.001 0.011 7.112", "N 0.001 3.563 7.111", "In 1.774 2.871 8.134", "N 1.774 0.701 8.136", "In 1.774 0.012 10.185", "N 1.774 3.563 10.184", "In 0.001 2.867 11.200", "N 0.001 0.700 11.208", "In 0.001 0.012 13.263", "N 0.001 3.570 13.251", "In 1.774 2.894 14.251", "N 1.774 0.688 14.256", "N 1.774 2.872 16.413", "In 1.774 0.666 16.417", "N 0.001 -0.010 17.418", "In 0.001 3.548 17.405", "N 0.001 2.860 19.461", "In 0.001 0.693 19.468", "N 1.774 -0.003 20.485", "In 1.774 3.548 20.483", "N 1.774 2.859 22.533", "In 1.774 0.689 22.534", "N 0.001 -0.003 23.557", "In 0.001 3.549 23.557", "N 0.001 2.859 25.605", "In 0.001 0.688 25.605", "N 1.774 -0.003 26.629", "In 1.774 3.549 26.629", "N 1.774 2.858 28.677", "In 1.774 0.688 28.677", "N 0.001 -0.003 29.701", "In 0.001 3.549 29.702", "N 0.001 2.858 31.750", "In 0.001 0.688 31.750", "N 1.774 -0.003 32.774", "In 1.774 3.549 32.774", "N 1.774 2.858 34.822", "In 1.774 0.688 34.822", "N 0.001 -0.002 35.846", "In 0.001 3.550 35.846", "N 0.001 2.858 37.894", "In 0.001 0.688 37.894", "N 1.774 -0.002 38.919", "In 1.774 3.550 38.917", "N 1.774 2.858 40.967", "In 1.774 0.687 40.968", "N 0.001 -0.001 41.991", "In 0.001 3.554 41.983", "N 0.001 2.851 44.034", "In 0.001 0.687 44.046", "N 1.774 0.011 45.038", "In 1.774 3.527 45.034", "In 1.774 0.033 47.200", "N 1.774 3.549 47.196", "In 0.001 2.873 48.188", "N 0.001 0.709 48.200", "In 0.001 0.006 50.251", "N 0.001 3.561 50.244", "In 1.774 2.873 51.266", "N 1.774 0.702 51.267", "In 1.774 0.010 53.317", "N 1.774 3.562 53.316", "In 0.001 2.872 54.340", "N 0.001 0.702 54.340", "In 0.001 0.010 56.388", "N 0.001 3.562 56.388", "In 1.774 2.872 57.412", "N 1.774 0.701 57.412", "In 1.774 0.011 59.460", "N 1.774 3.563 59.460", "In 0.001 2.872 60.485", "N 0.001 0.702 60.484"]}, "notes_on_the_results": {"doubts": ["In HSE06 the DFT code warned of excitonic_instability. That is a numerical caution on a cell with little or no gap, and not a finding.", "PBEsol gave no result, as its run crashed, or ran out of time or memory.", "LDA gave no result, as its run crashed, or ran out of time or memory."]}, "run_times": ["r²SCAN relaxation of the perfect crystal, in the DFT code (4 atoms): 14 s on 8 vCPUs (AMD EPYC).", "a search of a boundary's structures on the learned potential PET-MAD (80 atoms): 66 s on 16 vCPUs (AMD EPYC).", "r²SCAN relaxation of a fault, with single points of it and of the perfect crystal, in the DFT code, in which at least one calculation stopped for want of memory (80 atoms): 1,197 s on 16 vCPUs (AMD EPYC).", "r²SCAN relaxation of a fault under its strain or carriers, with single points of it and of the perfect crystal, in the DFT code, in which at least one calculation stopped for want of memory (80 atoms): 3,240 s on 32 vCPUs (Intel Xeon).", "HSE06 single points on r²SCAN's structures, in the DFT code (80 atoms): 2,193 s on 32 vCPUs (Intel Xeon).", "PBEsol search for the perfect crystal's volume, in the DFT code (4 atoms): 5 s on 8 vCPUs (AMD EPYC).", "PBEsol single points on r²SCAN's structures, in the DFT code (80 atoms): 556 s on 32 vCPUs (Intel Xeon).", "LDA search for the perfect crystal's volume, in the DFT code (4 atoms): 6 s on 8 vCPUs (AMD EPYC).", "LDA single points on r²SCAN's structures, in the DFT code (80 atoms): 565 s on 32 vCPUs (Intel Xeon)."]}